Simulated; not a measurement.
{"material": "Pm-3m SrTl(110) on Pmn2₁ Ag₃PS₄(100)", "family": "metals on semiconductors and insulators", "design": {"substrate": "Ag3PS4", "film": "SrTl", "fit": 1}, "method": "One abrupt interface between two stoichiometric slabs in vacuum, at 0 K, with the film strained to the substrate. Each crystal was relaxed beforehand in r²SCAN+rVV10 in VASP. The learned potential PET-MAD ranked its faces and endings, and with D3 chose the arrangement, and but for a ferromagnet set the film's thinning and inner displacements and each slab's far face, which DFT holds as they are. r²SCAN+rVV10 in our DFT code (PAW, 480 eV, dipole correction) relaxed up to 6 Å on each side of the interface, and the same atoms of each slab alone, for up to three pairs of endings. The values are those of the pair with the highest work of separation less what its two cuts cost in the potential. Band edges are those of the unstrained bulk crystals in HSE06, plus any spin–orbit shift from r²SCAN in VASP, lined up by the atoms' potentials in each slab's middle, and followed to the interface along any field there.", "check_against_measurements": {"summary": "The barriers were compared with published measurements on 249 pairs, whatever face was measured and with a pair's two barriers related by its measured gap, and were 0.45 eV off for electrons and 0.53 for holes (root mean square), with the largest misses on wide gaps. Their differences between two substrates under one metal beat predicting none, though for electrons only narrowly without the gaps of over 5 eV, but those between two metals on one substrate didn't: they were 0.44 eV off against 0.38, though 70% of those measured at 0.2 eV or more had the right sign. The works were compared with those of 62 pairs, mostly from liquid drops on ceramics or glass and then raised by 28% (the median by which the solid metals' calculated surface energies exceed their liquids' measured surface tensions), and were 0.76 J/m² too high on average, most of all on nitrides, SiC and diamond, and their differences were worse than predicting none (1.04 against 0.54 J/m²). The dipole is unchecked. Where two metals' barriers were calculated to differ by 0.65 eV or more, the measured difference was typically a third of that, so a ranking of metals is the calculation's, and may not hold in real contacts. The 25 electron barriers that were calculated at 0.6 eV or less, with 1.5 eV or more for holes, were 0.5 eV too low on average. About a fifth of the library was added after this comparison: most of its magnets, ordered alloys and semimetals, every crystal of over 24 atoms, and those with Pr, Nd or a noble gas. Eleven electron barriers with those metals, seven of them Cr's, were then 0.77 eV off, or 0.43 without Cr on BN, which was 2.2 eV too low. Three more were stopped unfinished.", "properties": {"electron barrier": {"bar": "missed, with an error in a change of substrate of 0.63 eV, against a bar of 0.40 and 1.31 for predicting no change", "least_change_taken_as_resolved": "0.65 eV"}, "hole barrier": {"bar": "missed, with an error in a change of substrate of 0.80 eV, against a bar of 0.40 and 1.71 for predicting no change", "least_change_taken_as_resolved": "0.8 eV"}}, "failed": {"a barrier's change between two metals on one substrate": "an error of 0.44 eV, against a bar of 0.40 and 0.38 for predicting no change", "work of separation": "an error in a change of 1.04 J/m², against a bar of 0.45 and 0.54 for predicting no change"}}, "known_limit": "Against measurements of liquid metals on crystals with a gap, this method's works of separation did worse than predicting no change. They are those of ideal, clean faces, and can be many times the measured ones, above all on diamond, SiC and nitrides.", "warnings": ["Nothing tests whether the two crystals would react, or whether this interface could be grown. Other faces, endings or oxygen contents can give very different values."], "caution": "Some of these results are doubtful; see the notes after them.", "substrate": {"formula": "Ag3PS4", "space_group": "Pmn2_1", "lattice_lengths_A": [7.557, 6.855, 6.489], "face": "(100)", "cells_in_the_ending": 1, "outer_planes_before_relaxing": "AgS, AgPS₂ at 1.7 Å", "hse06_gap_eV": 2.3, "spin_orbit_coupling_included": true, "bare_ionisation_energy_eV": 6.06, "bare_electron_affinity_eV": 3.76}, "film": {"formula": "SrTl", "space_group": "Pm-3m", "lattice_lengths_A": [4.033, 4.033, 4.033], "face": "(110)", "cells_in_the_ending": 1, "outer_planes_before_relaxing": "SrTl, SrTl at 2.9 Å", "bare_work_function_eV": 3.16}, "fit": "6 cells of SrTl(110) on 3 of Ag₃PS₄(100), with [1-11] along [010], in 133.4 Å² and 204 atoms; the film is strained by −1.5% and −1.9% in the plane and +1.0% along its normal", "values": {"electron_barrier_eV": 0.5, "hole_barrier_eV": 1.8, "work_of_separation_J_per_m2": 1.28, "shortest_distance_across_A": 2.76, "interface_dipole_eV": -1.09}, "standard_errors": {}, "definitions": {"electron_barrier_eV": "The substrate's conduction edge less the Fermi level.", "hole_barrier_eV": "The Fermi level less the substrate's valence edge.", "work_of_separation_J_per_m2": "The energy to part the interface into two relaxed slabs, with the film still strained.", "shortest_distance_across_A": "The shortest distance between an atom of the substrate and one of the film.", "interface_dipole_eV": "How far joining raises the film's levels against the substrate's, from where a common vacuum level puts them."}, "search": ["the learned potential PET-MAD, with D3's dispersion, relaxed 32 placings, and has a work of separation of 1.35 J/m² for this one", "Ag₃PS₄ ends, before relaxing and in one cell of its face, in AgS, AgPS₂ at 1.7 Å", "SrTl ends, before relaxing and in one cell of its face, in SrTl, SrTl at 2.9 Å"], "other_endings": [], "bonding": "shortest distance across 2.76 Å (Tl–Ag, the film's atom first); contacts within 1.17 times their covalent radii and 0.7 Å of both atoms' shortest: Tl–Ag 5.2 per nm² at 2.76–3.01 Å, Tl–S 0.7 per nm² at 2.91 Å, Sr–S 9.7 per nm² at 2.92–3.24 Å, Sr–Ag 6.0 per nm² at 3.25–3.57 Å, Sr–P 0.7 per nm² at 3.44 Å", "structure": {"cell_A": [[0.0, 6.855, 0.0], [-19.466, 0.0, 0.0], [0.0, 0.0, 50.4]], "symbols": "Ag S Ag P S S S Ag Ag S Ag P S S S Ag Ag S Ag P S S S Ag Ag S Ag P S S S Ag Ag S Ag P S S S Ag Ag S Ag P S S S Ag Ag S Ag P S S S Ag Ag S Ag P S S S Ag Ag S Ag P S S S Ag Ag S Ag P S S S Ag Ag S Ag P S S S Ag Ag S Ag P S S S Ag Ag S Ag P S S S Ag Ag S Ag P S S S Ag Ag S Ag P S S S Ag Ag S Ag P S S S Ag Ag S Ag P S S S Ag Ag S Ag P S S S Ag Sr Tl Sr Tl Sr Tl Sr Tl Sr Tl Sr Tl Sr Tl Sr Tl Sr Tl Sr Tl Sr Tl Sr Tl Sr Tl Sr Tl Sr Tl Sr Tl Sr Tl Sr Tl Sr Tl Sr Tl Sr Tl Sr Tl Sr Tl Sr Tl Sr Tl Sr Tl Sr Tl Sr Tl Sr Tl Sr Tl", "substrate_atoms": 144, "positions_from_the_learned_potential_A": [[-10.34, 2.48, 8.0], [-10.67, 4.72, 7.38], [-6.69, 0.55, 9.68], [-9.74, 5.5, 9.0], [-10.59, 0.54, 9.26], [-7.72, 5.43, 8.71], [-10.29, 4.56, 10.79], [-9.43, 2.12, 10.84], [-12.84, 4.88, 10.95], [-6.99, 2.41, 11.27], [-9.75, 5.85, 12.92], [-12.81, 1.34, 12.92], [-7.19, 6.33, 12.92], [-10.77, 1.32, 12.92], [-6.96, 2.36, 14.6], [-12.64, 4.81, 14.61], [-9.4, 2.04, 15.01], [-10.2, 4.49, 15.03], [-6.51, 1.0, 16.7], [-9.57, 5.52, 16.7], [-10.43, 0.52, 16.7], [-7.53, 5.53, 16.7], [-10.2, 4.49, 18.38], [-9.4, 2.04, 18.39], [-12.64, 4.81, 18.79], [-6.96, 2.36, 18.8], [-9.75, 5.85, 20.48], [-12.81, 1.34, 20.48], [-7.19, 6.33, 20.48], [-10.77, 1.32, 20.48], [-6.96, 2.36, 22.15], [-12.64, 4.81, 22.17], [-9.4, 2.04, 22.57], [-10.2, 4.49, 22.58], [-6.44, 0.68, 23.91], [-9.58, 5.46, 24.3], [-10.41, 0.48, 24.23], [-7.54, 5.36, 24.34], [-10.21, 4.51, 26.05], [-9.38, 2.16, 25.75], [-12.68, 4.52, 26.43], [-6.88, 2.18, 26.06], [-9.67, 5.57, 28.56], [-12.8, 1.17, 27.72], [-7.19, 6.31, 28.17], [-10.78, 1.05, 27.75], [-7.63, 2.62, 29.21], [-12.05, 4.64, 29.46], [-3.85, 2.48, 8.0], [-4.18, 4.72, 7.38], [-0.2, 0.55, 9.68], [-3.25, 5.5, 9.0], [-4.1, 0.54, 9.26], [-1.23, 5.43, 8.71], [-3.8, 4.56, 10.79], [-2.94, 2.12, 10.84], [-6.35, 4.88, 10.95], [-0.5, 2.41, 11.27], [-3.27, 5.85, 12.92], [-6.32, 1.34, 12.92], [-0.7, 6.33, 12.92], [-4.28, 1.32, 12.92], [-0.47, 2.36, 14.6], [-6.15, 4.81, 14.61], [-2.91, 2.04, 15.01], [-3.71, 4.49, 15.03], [-0.02, 1.0, 16.7], [-3.08, 5.52, 16.7], [-3.94, 0.52, 16.7], [-1.04, 5.53, 16.7], [-3.71, 4.49, 18.38], [-2.91, 2.04, 18.39], [-6.15, 4.81, 18.79], [-0.47, 2.36, 18.8], [-3.27, 5.85, 20.48], [-6.32, 1.34, 20.48], [-0.7, 6.33, 20.48], [-4.28, 1.32, 20.48], [-0.47, 2.36, 22.15], [-6.15, 4.81, 22.17], [-2.91, 2.04, 22.57], [-3.71, 4.49, 22.58], [-19.19, 0.52, 23.7], [-3.08, 5.48, 24.26], [-3.91, 0.51, 24.28], [-1.04, 5.34, 24.38], [-3.8, 4.52, 26.0], [-2.98, 2.14, 25.9], [-6.27, 4.72, 26.48], [-0.47, 1.93, 25.86], [-3.15, 6.43, 27.45], [-6.56, 1.41, 27.9], [-1.19, 0.52, 28.91], [-4.54, 1.56, 28.33], [-1.02, 3.83, 28.55], [-3.88, 4.15, 29.01], [-16.83, 2.48, 8.0], [-17.16, 4.72, 7.38], [-13.18, 0.55, 9.68], [-16.23, 5.5, 9.0], [-17.08, 0.54, 9.26], [-14.21, 5.43, 8.71], [-16.78, 4.56, 10.79], [-15.92, 2.12, 10.84], [-19.33, 4.88, 10.95], [-13.48, 2.41, 11.27], [-16.24, 5.85, 12.92], [-19.3, 1.34, 12.92], [-13.68, 6.33, 12.92], [-17.26, 1.32, 12.92], [-13.45, 2.36, 14.6], [-19.13, 4.81, 14.61], [-15.88, 2.04, 15.01], [-16.69, 4.49, 15.03], [-13.0, 1.0, 16.7], [-16.06, 5.52, 16.7], [-16.92, 0.52, 16.7], [-14.02, 5.53, 16.7], [-16.69, 4.49, 18.38], [-15.88, 2.04, 18.39], [-19.13, 4.81, 18.79], [-13.45, 2.36, 18.8], [-16.24, 5.85, 20.48], [-19.3, 1.34, 20.48], [-13.68, 6.33, 20.48], [-17.26, 1.32, 20.48], [-13.45, 2.36, 22.15], [-19.13, 4.81, 22.17], [-15.88, 2.04, 22.57], [-16.69, 4.49, 22.58], [-12.93, 0.66, 23.92], [-16.05, 5.45, 24.32], [-16.77, 0.54, 24.36], [-14.02, 5.31, 24.36], [-16.75, 4.57, 26.09], [-16.12, 1.99, 26.36], [-19.21, 4.92, 26.5], [-13.57, 2.07, 26.08], [-16.29, 6.25, 28.25], [-0.23, 2.04, 27.82], [-13.72, 6.17, 28.13], [-17.71, 1.88, 28.4], [-13.33, 2.33, 29.4], [-18.63, 5.44, 29.35], [-13.4, 0.26, 43.02], [-13.4, 3.69, 42.73], [-15.01, 2.54, 39.95], [-11.78, 1.4, 40.17], [-13.39, 0.25, 37.13], [-13.39, 3.68, 37.13], [-15.0, 2.35, 34.3], [-11.59, 1.6, 33.92], [-13.63, 0.08, 31.2], [-13.19, 3.69, 32.02], [-10.16, 2.55, 43.02], [-10.16, 5.98, 42.73], [-11.77, 4.82, 39.95], [-8.53, 3.68, 40.17], [-10.15, 2.54, 37.13], [-10.15, 5.97, 37.13], [-11.75, 5.03, 34.45], [-8.78, 3.44, 33.65], [-10.23, 2.13, 30.44], [-10.24, 5.58, 31.49], [-3.67, 0.26, 43.02], [-3.67, 3.69, 42.73], [-5.28, 2.54, 39.95], [-2.04, 1.4, 40.17], [-3.66, 0.25, 37.13], [-3.66, 3.68, 37.13], [-5.37, 2.6, 34.42], [-2.22, 1.2, 34.02], [-3.56, 0.25, 30.85], [-3.9, 3.7, 31.75], [-6.91, 4.83, 43.02], [-6.91, 1.41, 42.73], [-8.53, 0.25, 39.95], [-5.29, 5.97, 40.17], [-6.9, 4.82, 37.13], [-6.9, 1.4, 37.13], [-8.49, 0.06, 34.16], [-5.04, 6.0, 34.04], [-6.92, 4.99, 30.8], [-6.69, 1.6, 31.71], [-0.42, 2.55, 43.02], [-0.43, 5.98, 42.73], [-2.04, 4.82, 39.95], [-18.26, 3.68, 40.17], [-0.41, 2.54, 37.13], [-0.41, 5.97, 37.13], [-1.96, 4.62, 34.37], [-17.98, 4.0, 33.9], [-0.37, 2.52, 31.15], [-0.37, 5.86, 31.92], [-16.65, 4.83, 43.02], [-16.65, 1.41, 42.73], [-18.26, 0.25, 39.95], [-15.02, 5.97, 40.17], [-16.64, 4.82, 37.13], [-16.64, 1.4, 37.13], [-18.28, 0.52, 34.34], [-15.21, 5.73, 34.08], [-15.97, 3.55, 30.05], [-16.99, 0.1, 31.2]], "relaxed_positions_A": [[-10.34, 2.48, 8.0], [-10.67, 4.72, 7.38], [-6.69, 0.55, 9.68], [-9.74, 5.5, 9.0], [-10.59, 0.54, 9.26], [-7.72, 5.43, 8.71], [-10.29, 4.56, 10.79], [-9.43, 2.12, 10.84], [-12.84, 4.88, 10.95], [-6.99, 2.41, 11.27], [-9.75, 5.85, 12.92], [-12.81, 1.34, 12.92], [-7.19, 6.33, 12.92], [-10.77, 1.32, 12.92], [-6.96, 2.36, 14.6], [-12.64, 4.81, 14.61], [-9.4, 2.04, 15.01], [-10.2, 4.49, 15.03], [-6.51, 1.0, 16.7], [-9.57, 5.52, 16.7], [-10.43, 0.52, 16.7], [-7.53, 5.53, 16.7], [-10.2, 4.49, 18.38], [-9.4, 2.04, 18.39], [-12.64, 4.81, 18.79], [-6.96, 2.36, 18.8], [-9.75, 5.85, 20.48], [-12.81, 1.34, 20.48], [-7.19, 6.33, 20.48], [-10.77, 1.32, 20.48], [-6.96, 2.36, 22.15], [-12.64, 4.81, 22.17], [-9.4, 2.04, 22.57], [-10.2, 4.49, 22.58], [-6.42, 0.73, 24.01], [-9.58, 5.47, 24.3], [-10.38, 0.51, 24.23], [-7.53, 5.38, 24.33], [-10.21, 4.53, 26.03], [-9.36, 2.16, 25.84], [-12.69, 4.53, 26.47], [-6.86, 2.25, 26.07], [-9.71, 5.59, 28.71], [-12.81, 1.17, 27.72], [-7.25, 6.38, 28.18], [-10.78, 1.03, 27.74], [-7.64, 2.7, 29.19], [-12.11, 4.66, 29.56], [-3.85, 2.48, 8.0], [-4.18, 4.72, 7.38], [-0.2, 0.55, 9.68], [-3.25, 5.5, 9.0], [-4.1, 0.54, 9.26], [-1.23, 5.43, 8.71], [-3.8, 4.56, 10.79], [-2.94, 2.12, 10.84], [-6.35, 4.88, 10.95], [-0.5, 2.41, 11.27], [-3.27, 5.85, 12.92], [-6.32, 1.34, 12.92], [-0.7, 6.33, 12.92], [-4.28, 1.32, 12.92], [-0.47, 2.36, 14.6], [-6.15, 4.81, 14.61], [-2.91, 2.04, 15.01], [-3.71, 4.49, 15.03], [-0.02, 1.0, 16.7], [-3.08, 5.52, 16.7], [-3.94, 0.52, 16.7], [-1.04, 5.53, 16.7], [-3.71, 4.49, 18.38], [-2.91, 2.04, 18.39], [-6.15, 4.81, 18.79], [-0.47, 2.36, 18.8], [-3.27, 5.85, 20.48], [-6.32, 1.34, 20.48], [-0.7, 6.33, 20.48], [-4.28, 1.32, 20.48], [-0.47, 2.36, 22.15], [-6.15, 4.81, 22.17], [-2.91, 2.04, 22.57], [-3.71, 4.49, 22.58], [-19.2, 0.53, 23.78], [-3.08, 5.48, 24.27], [-3.88, 0.53, 24.28], [-1.04, 5.33, 24.4], [-3.81, 4.52, 25.95], [-3.04, 2.05, 26.13], [-6.26, 4.79, 26.55], [-0.51, 2.02, 25.82], [-3.12, 6.25, 27.64], [-6.56, 1.46, 27.93], [-1.13, 0.48, 28.87], [-4.51, 1.58, 28.33], [-1.05, 3.78, 28.58], [-4.09, 4.15, 29.15], [-16.83, 2.48, 8.0], [-17.16, 4.72, 7.38], [-13.18, 0.55, 9.68], [-16.23, 5.5, 9.0], [-17.08, 0.54, 9.26], [-14.21, 5.43, 8.71], [-16.78, 4.56, 10.79], [-15.92, 2.12, 10.84], [-19.33, 4.88, 10.95], [-13.48, 2.41, 11.27], [-16.24, 5.85, 12.92], [-19.3, 1.34, 12.92], [-13.68, 6.33, 12.92], [-17.26, 1.32, 12.92], [-13.45, 2.36, 14.6], [-19.13, 4.81, 14.61], [-15.88, 2.04, 15.01], [-16.69, 4.49, 15.03], [-13.0, 1.0, 16.7], [-16.06, 5.52, 16.7], [-16.92, 0.52, 16.7], [-14.02, 5.53, 16.7], [-16.69, 4.49, 18.38], [-15.88, 2.04, 18.39], [-19.13, 4.81, 18.79], [-13.45, 2.36, 18.8], [-16.24, 5.85, 20.48], [-19.3, 1.34, 20.48], [-13.68, 6.33, 20.48], [-17.26, 1.32, 20.48], [-13.45, 2.36, 22.15], [-19.13, 4.81, 22.17], [-15.88, 2.04, 22.57], [-16.69, 4.49, 22.58], [-12.9, 0.68, 23.98], [-16.06, 5.46, 24.32], [-16.76, 0.56, 24.34], [-14.02, 5.32, 24.35], [-16.78, 4.59, 26.05], [-16.09, 2.04, 26.37], [-19.21, 5.05, 26.6], [-13.57, 2.09, 26.06], [-16.31, 6.29, 28.46], [-0.22, 2.05, 27.8], [-13.75, 6.17, 28.12], [-17.68, 1.89, 28.35], [-13.31, 2.35, 29.41], [-18.67, 5.4, 29.43], [-13.41, 0.29, 43.13], [-13.41, 3.72, 42.85], [-15.02, 2.56, 40.06], [-11.78, 1.42, 40.29], [-13.4, 0.28, 37.25], [-13.4, 3.71, 37.25], [-15.0, 2.37, 34.42], [-11.62, 1.63, 33.99], [-13.65, 0.12, 31.25], [-13.25, 3.71, 32.12], [-10.17, 2.57, 43.13], [-10.17, 6.0, 42.85], [-11.78, 4.85, 40.06], [-8.54, 3.71, 40.29], [-10.16, 2.56, 37.25], [-10.16, 5.99, 37.25], [-11.75, 5.07, 34.56], [-8.75, 3.47, 33.68], [-10.27, 2.14, 30.46], [-10.33, 5.61, 31.58], [-3.68, 0.29, 43.13], [-3.68, 3.72, 42.85], [-5.29, 2.56, 40.06], [-2.05, 1.42, 40.29], [-3.67, 0.28, 37.25], [-3.67, 3.71, 37.25], [-5.37, 2.57, 34.49], [-2.14, 1.16, 34.14], [-3.56, 0.25, 30.93], [-3.86, 3.68, 31.86], [-6.92, 4.86, 43.13], [-6.92, 1.43, 42.85], [-8.54, 0.28, 40.06], [-5.3, 5.99, 40.29], [-6.91, 4.85, 37.25], [-6.91, 1.42, 37.25], [-8.52, 0.09, 34.2], [-5.05, 5.98, 34.11], [-6.93, 5.04, 30.87], [-6.71, 1.6, 31.73], [-0.43, 2.57, 43.13], [-0.43, 6.0, 42.85], [-2.05, 4.85, 40.06], [-18.27, 3.71, 40.29], [-0.42, 2.56, 37.25], [-0.42, 5.99, 37.25], [-1.93, 4.59, 34.49], [-17.94, 4.0, 33.78], [-0.39, 2.53, 31.2], [-0.44, 5.86, 31.99], [-16.65, 4.86, 43.13], [-16.66, 1.43, 42.85], [-18.27, 0.28, 40.06], [-15.03, 5.99, 40.29], [-16.64, 4.85, 37.25], [-16.64, 1.42, 37.25], [-18.24, 0.55, 34.41], [-15.17, 5.74, 34.05], [-16.02, 3.51, 30.2], [-17.03, 0.04, 31.33]], "largest_force_eV_per_A": 0.027}, "notes_on_the_results": {"warnings": ["The interface has rearranged, moving an atom of Ag in Ag₃PS₄ by 2.2 Å and an atom of Sr in SrTl by 2.0 Å. The work includes that, and another search could end elsewhere."]}, "run_times": ["structure search with the learned potential PET-MAD and D3 (204 atoms): 583 s on 16 vCPUs (AMD EPYC).", "r²SCAN+rVV10 potentials and edges of a bulk crystal in our DFT code (16 atoms): 18 s on 16 vCPUs (Intel Xeon).", "HSE06 band edges of a bulk crystal in our DFT code (16 atoms): 8 s on 16 vCPUs (AMD EPYC).", "r²SCAN+rVV10 relaxation of a slab in our DFT code, 3 runs (60 to 204 atoms): 47 to 656 s each on 16 vCPUs (AMD EPYC).", "r²SCAN+rVV10 single point of a slab in our DFT code (204 atoms): 747 s on 60 vCPUs (Intel Xeon).", "r²SCAN+rVV10 single point of a slab in our DFT code, 2 runs (60 to 144 atoms): 61 to 289 s each on 16 vCPUs (AMD EPYC)."]}